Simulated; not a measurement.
{"formula": "Hf2Rh3", "space_group": "C2/m", "property": "plasma frequency and Fermi velocity", "method": {"name": "r²SCAN", "program": "The DFT code and BoltzTraP2 26.3.1", "known_error": "In our tests on 28 metals, its plasma frequencies missed the measured ones by 13% in the median and were mostly too high, most of all in the magnets Fe and FeSn, at 1.7 and 2.6 times the measured."}, "notes": ["BoltzTraP2 interpolated the bands from 1009 irreducible k-points. The sums over the Fermi surface are at 300 K, without spin–orbit coupling. The plasma frequency is Drude's, unscreened. All electrons are taken to have one mean free path λ, which isn't calculated. Correlations that make electrons heavier are left out."], "structure": {"cell": {"a": 14.685, "b": 4.28, "c": 5.572, "beta": 111.06}, "sites": [["Hf", "4i", 0.1966, 0, 0.1245], ["Hf", "4i", 0.4185, 0, 0.6586], ["Rh", "2a", 0, 0, 0], ["Rh", "2c", 0, 0, 0.5], ["Rh", "4i", 0.2048, 0, 0.6182], ["Rh", "4i", 0.3852, 0, 0.1476]], "relaxed_in": "r²SCAN", "starting_structure": "a guess, made by putting other elements into another crystal's structure, and relaxing or resizing it with learned potentials"}, "values": {"plasma_frequency_eV": 3.13, "rms_fermi_velocity_1e5_m_per_s": 4.11, "resistivity_times_mean_free_path_1e-16_ohm_m2": 22.5, "lowest_plasma_frequency_eV": 2.76, "highest_plasma_frequency_eV": 3.54, "resistivity_times_mean_free_path_along_best_axis_1e-16_ohm_m2": 18.7, "resistivity_times_mean_free_path_along_worst_axis_1e-16_ohm_m2": 28.2}, "ground_state": {"method": "r²SCAN", "program": "dft", "energy_above_hull_meV_per_atom": 0, "magnetic_order": "none"}, "notes_on_the_results": {"notes": ["The plasma frequency is 3.54 eV at 9° from c, 3.04 at 9° from the normal to the bc plane and 2.76 along b, with a root mean square of 3.13. On their own k-mesh, these sums have 0.36 states per eV and atom at the Fermi level.", "The resistivity times λ is 18.7 × 10⁻¹⁶ Ω m² at 8° from c, 22.6 at 8° from the normal to the bc plane and 28.2 along b, with a harmonic mean of 22.5."]}, "run_times": {"this_property": ["r²SCAN single point with band energies, 5 runs (10 atoms, 315 k-points): from 11 s (bands at 137 k-points) to 38 s (bands at 1,009 k-points) on 16 vCPUs (AMD EPYC), summing to 2.0 min.", "BoltzTraP2, band interpolation and Boltzmann transport, 3 runs (10 atoms, 5 bands): from 3 s (137 irreducible k-points) to 5 s (1,009 irreducible k-points) on 4 vCPUs (Intel Xeon), summing to 11 s.", "Together these used 34 vCPU-minutes."]}}